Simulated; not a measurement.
{"property": "segregation of a dopant, solute or vacancy to a planar fault", "host": "CdS", "host_structure": "wurtzite", "fault": "I2 stacking fault on (0 0 0 1)", "guest": "Mn on a site of Cd, neutral", "series": ["Guests on sites of Cd at the I2 stacking fault on (0 0 0 1) in wurtzite CdS"], "definition": "A segregation energy is that of the cell with the guest at a site, less that with it at the reference, 13.1 Å from the fault's middle. A negative one means that the fault binds the guest. The record is for this charge alone, which needn't be the stable one.", "method": "r²SCAN, with plane waves and PAW, in a fixed periodic cell of 192 sites, in which the faults lie 27 Å apart and the guest 14.4 Å from its images. The learned potential PET-MAD, which knows no charge, relaxed 20 starts, with the guest or its neighbours pushed off each site. r²SCAN relaxed every atom, from each ideal site, shaken and without symmetry. The plane waves faded out smoothly about a cutoff of 480 eV, with Gaussian smearing of 0.01 eV, and energies are taken to zero width. The k-mesh was 2×2×1, shifted off Γ. The DFT code's search for lower electronic states ran on each final structure, and included magnetic ones. HSE06 and PBEsol repeated the main sites as single points on r²SCAN's structures, at 360 and 360 eV. The structures were scaled by 0.991 for PBEsol, which brings the pure host to that functional's own volume. There is no spin–orbit coupling, and no vibration or temperature. Neighbours are listed out to 3.10 Å, or to 1.22 times the nearest one's distance if that is more.", "known_errors": "No segregation energy has been checked against a measurement. Wider or longer cells moved ten guests' energies by 0.003 eV (3%) on average, and at most by 0.019. A search with about three times the starts, and harder shakes, changed one of 32 cases drawn at random by over 0.01 eV: an interstitial H, by 0.08. None of those guests had a lone pair.", "segregation_energy_on_the_site_nearest_the_fault's_middle_eV": {"r2SCAN": 0.003, "HSE06": 0.007, "PBEsol": 0.003}, "agreement": "Every method is within 0.01 of zero.", "lowest_site_near_the_fault": {"height_ang": -2.97, "segregation_energy_eV": {"r2SCAN": 0.002, "HSE06": 0.002, "PBEsol": 0.001}}, "sites": [{"height_ang": 0.42, "segregation_energy_eV": {"r2SCAN": 0.003, "HSE06": 0.007, "PBEsol": 0.003}, "r2SCAN": {"without_the_guest": {"stacking": "cubic", "neighbours_ang": "3 S at 2.545, 1 S at 2.550", "bader_charge_e": 0.94}, "neighbours_ang": "4 S at 2.435", "move_off_the_site_ang": 0.0, "bader_charge_e": 1.24, "moment_muB": 4.5, "gap_on_a_mesh_that_misses_the_band_edges_eV": 2.06}}, {"height_ang": -2.97, "segregation_energy_eV": {"r2SCAN": 0.002, "HSE06": 0.002, "PBEsol": 0.001}, "r2SCAN": {"without_the_guest": {"stacking": "cubic", "neighbours_ang": "3 S at 2.544, 1 S at 2.550", "bader_charge_e": 0.94}, "neighbours_ang": "4 S at 2.434", "move_off_the_site_ang": 0.0, "bader_charge_e": 1.24, "moment_muB": 4.5, "gap_on_a_mesh_that_misses_the_band_edges_eV": 2.04}}, {"height_ang": 3.8, "segregation_energy_eV": {"r2SCAN": 0.002}, "r2SCAN": {"without_the_guest": {"stacking": "hexagonal", "neighbours_ang": "4 S at 2.547", "bader_charge_e": 0.94}, "neighbours_ang": "4 S at 2.436", "move_off_the_site_ang": 0.01, "bader_charge_e": 1.24, "moment_muB": 4.5, "gap_on_a_mesh_that_misses_the_band_edges_eV": 2.08}}, {"height_ang": 10.57, "segregation_energy_eV": {"r2SCAN": 0.0}, "r2SCAN": {"without_the_guest": {"stacking": "hexagonal", "neighbours_ang": "4 S at 2.546", "bader_charge_e": 0.95}, "neighbours_ang": "4 S at 2.435", "move_off_the_site_ang": 0.0, "bader_charge_e": 1.24, "moment_muB": 4.5, "gap_on_a_mesh_that_misses_the_band_edges_eV": 2.05}}, {"height_ang": -13.12, "role": "the reference", "stands_at_eV": 0.0, "r2SCAN": {"without_the_guest": {"stacking": "hexagonal", "neighbours_ang": "4 S at 2.546", "bader_charge_e": 0.95}, "neighbours_ang": "4 S at 2.435", "move_off_the_site_ang": 0.0, "bader_charge_e": 1.24, "moment_muB": 4.5, "gap_on_a_mesh_that_misses_the_band_edges_eV": 2.04}}], "change_in_the_fault's_energy_for_each_percent_of_those_sites_mJ_per_m2": {"about": "It's an estimate for dilute guests spread at random, with no segregation. One part sums the energies on the 3 atomic planes of Cd nearest the fault, and is uncertain by about 0.2, from the reference alone. The other is from the fault's own stress, as each per cent changes the lattice by −0.05%, taken as alike along all axes.", "r2SCAN": 0.0, "its_parts": {"from_the_sites": 0.1, "from_the_lattice": -0.1}}, "relaxation_volume_at_the_reference_from_the_cell's_pressure_r2SCAN_ang3": -7.6, "clean_fault_r2SCAN": {"energy_mJ_per_m2": 12.5, "expansion_along_the_normal_ang": 0.011, "volume_for_each_site_ang3": 25.41}, "perfect_crystal_r2SCAN": {"space_group": "P6_3mc (186)", "unstrained_cell_to_which_the_indices_refer": {"a_ang": 4.164, "b_ang": 4.164, "c_ang": 6.765, "alpha": 90.0, "beta": 90.0, "gamma": 120.0}, "bulk_modulus_at_fixed_shape_and_sites_GPa": 60, "unstrained_gap_eV": 1.64}, "structures_r2SCAN": {"about": "The atoms are those nearest the guest, in Å from it, with z along the fault's normal.", "cell_ang": [[12.492, -7.212, 0.0], [0.0, 14.424, 0.0], [-2.082, -1.202, 27.071]], "at_a_height_of_0.42_ang": ["Mn 0.000 0.000 0.000", "S 0.000 2.299 -0.799", "S -1.992 -1.150 -0.799", "S -0.001 -0.001 2.435", "S 1.992 -1.150 -0.799", "Cd 2.062 1.190 3.358", "Cd -2.063 1.190 3.359", "Cd -2.067 -1.194 -3.356", "Cd 0.000 2.386 -3.356", "Cd -0.001 -2.383 3.359", "Cd 2.067 -1.195 -3.356", "Cd 2.064 3.581 -0.006", "Cd 4.133 -0.004 -0.006", "Cd -4.133 -0.004 -0.006", "Cd -2.064 3.581 -0.006", "Cd -2.069 -3.578 -0.006", "Cd 2.070 -3.578 -0.006"], "at_the_reference": ["Mn 0.000 0.000 0.000", "S 0.001 0.000 2.435", "S 1.992 1.150 -0.799", "S 0.000 -2.300 -0.799", "S -1.992 1.150 -0.800", "Cd 2.063 1.190 3.356", "Cd 0.001 -2.381 3.357", "Cd -2.061 1.191 3.357", "Cd 2.068 1.193 -3.354", "Cd 0.000 -2.388 -3.354", "Cd -2.068 1.194 -3.355", "Cd 2.068 3.579 -0.008", "Cd -4.133 0.002 -0.008", "Cd -2.068 3.578 -0.008", "Cd 4.134 0.001 -0.007", "Cd -2.065 -3.581 -0.007", "Cd 2.066 -3.581 -0.007", "S 0.000 0.000 -4.229"]}, "run_times": ["r²SCAN relaxation of the perfect crystal, in the DFT code (4 atoms): 13 s on 8 vCPUs (AMD EPYC).", "r²SCAN relaxation of a fault, with single points of it and of the perfect crystal, in the DFT code (16 atoms): 48 s on 16 vCPUs (AMD EPYC).", "a search of a guest's sites and forms on the learned potential PET-MAD (192 atoms): 151 s on 16 vCPUs (AMD EPYC).", "r²SCAN runs of the wide cell without a guest, in the DFT code, 2 runs (192 atoms): 37 to 212 s each on 16 vCPUs (AMD EPYC, Intel Xeon).", "r²SCAN relaxation and single point of a guest at one site, in the DFT code, 5 runs (192 atoms): 1,510 to 2,465 s each on 16 vCPUs (AMD EPYC, Intel Xeon).", "HSE06 single points on r²SCAN's structures, in the DFT code (192 atoms): 172 s on one H100.", "PBEsol search for the perfect crystal's volume, in the DFT code (4 atoms): 5 s on 8 vCPUs (AMD EPYC).", "PBEsol single points on r²SCAN's structures, in the DFT code, 3 runs (192 atoms): 483 to 573 s each on 16 vCPUs (AMD EPYC 9755, Intel Xeon 6975P-C)."]}